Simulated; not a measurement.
{"reaction": "InCp + AlCl3 → InCl + AlCpCl2", "what": "Exchange of ligands in the gas: Cp on In changes places with Cl on the Al of AlCl3.", "abbreviations": {"Cp": "cyclopentadienyl, C5H5"}, "about": "One reaction of two uncharged molecules in the gas. The first is a precursor for atomic layer or chemical vapour deposition, a fragment of one or the product of its earlier exchanges, and the other a co-reactant, etchant, by-product or radical that it may meet. Such reactions run where doses overlap, and are only analogues of those on a surface. The reaction was listed by rule, so the same pair may react faster in another way, and its molecules may never have been made. Each is taken as a monomer, though some, such as BH3 and many of Al's, dimerise. Formulas show which atoms are joined, and no multiple bonds.", "method": {"program": "PySCF 2.15.1, in Gaussian basis sets with density fitting. Elements beyond Kr have scalar-relativistic core potentials, and lighter ones no relativity.", "search": "The learned potential OrbMol-v2 searched each molecule's shapes, conformers and spins. It sought the path from random guesses with the bonds half made, and by drawing the free molecules together, and followed each saddle down on both sides. Isomers of one complex are taken to interconvert freely.", "structures": "The lowest few forms of each molecule and the lowest path's saddles were relaxed in ωB97X-D3(BJ), in def2-TZVP with def2-SVP on C and H. So were that path's intermediates, and the reactants' complex and the deepest one where the potential binds them by over 34 kJ/mol, in one whole spin. That functional also gave the harmonic vibrations (by finite differences), the dipoles, the Mayer bond orders and the Hirshfeld charges, whose free atoms are spherical, spin-restricted Hartree–Fock ones.", "energies": "Single points on those structures in def2-TZVPD, with no counterpoise correction. ωB97M-V is the main method, and each molecule has the spin that is lowest in it. Open shells are unrestricted, and so is a singlet saddle, pair's complex or molecule with a partly filled d shell, where ωB97X-D3(BJ) finds that lower. Those states were tested for stability only in that functional, from which the others start. The d⁰ molecules of Cr, Ru and Os were tested too, unless a doubt says otherwise, but are taken as open shells only where all four functionals prefer that by 8 kJ/mol or more, since exact exchange favours it. Other singlet molecules are restricted and untested. r²SCAN has no exact exchange, and usually puts barriers too low. Spin–orbit coupling is left out, but for the levels of free O, OH and halogen atoms, which are from separate first-order PBE0 runs in our DFT code.", "CCSD(T)": "On restricted Hartree–Fock orbitals with a frozen core, in def2-TZVPP, plus MP2's change on going to def2-QZVPP. It isn't extrapolated to a complete basis. Transition metals' outer s and p shells, and the d shells of Ga to Br and In to I, are correlated in these valence bases with no counterpoise correction, which overbinds their saddles and complexes (by up to 26 kJ/mol, or 39%, in a few tests in MP2).", "thermal_terms": "Ideal gases at 1 bar, of rigid rotors with unscaled harmonic vibrations, each in one conformer. The entropy of modes under about 100 cm⁻¹ is damped by Grimme's formula. All the methods share these terms.", "rates": "Transition-state theory from the free reactants over each saddle, with Eckart's tunnelling. That is in series with their meeting, as hard spheres 5 Å across, and with the products' parting, by detailed balance with such a meeting (or for a single product, with its falling apart at kT/h). They're forward rates, in the limit of high pressure, with any complex in a steady state. An error of 10 kJ/mol changes one eightfold at 300 °C. The shared entropies' error can be tenfold too, and isn't in the spread."}, "known_errors": ["Against measurements on small molecules, ωB97M-V missed three of our five marks. Its reaction enthalpies are off by 7 kJ/mol on average (8%) in 27 cases with no transition metal, which passed, and by 20 (24%) in 14 with one, which missed. Its 16 rates of abstraction are off threefold on average, which passed. Its 12 other rates are off twentyfold, and their changes between like cases by 106%, which missed. The worst are its only two of transition metals: Ti(NMe2)4 with NH3 is ten million times too slow, for no known reason, and Fe(CO)4 with H2, which changes spin, 20,000 times too fast. Its 20 activation energies are off by 7 kJ/mol (42%), which missed. In that order CCSD(T), which lacks that Ti case, is off by 6%, 16%, elevenfold, eightfold and 21%. Four more cases have no calculated rate. Nearly all the rates are of silanes and germanes, and none is of Mo, W, Ru, Rh or Ir, nor of an exchange between centres, a silylation, an addition to an oxo or a transfer of O.", "In 47 random cases with a rate, most of them small, a separate search from other random starts gave one over ten times higher in 1 (2%), by 300,000 times, and over ten times lower in 2.", "DFT refines only the potential's lowest saddle for a stage, unless that fails. "], "molecules": {"InCp": {"spin": "singlet", "reacting_bonds": ["In–C 2.59 Å, order 0.27; summed over that group's 5 donor atoms, 1.35"], "charges_e": ["In +0.23"], "dipole_D": 0.81, "symmetry_number": 5}, "AlCl3": {"spin": "singlet", "reacting_bonds": ["Al–Cl 2.07 Å, order 1.27"], "charges_e": ["Al +0.54"], "dipole_D": 0.0, "symmetry_number": 6}, "InCl": {"spin": "singlet", "reacting_bonds": ["In–Cl 2.40 Å, order 0.94"], "charges_e": ["In +0.36"], "dipole_D": 3.42, "symmetry_number": 1}, "AlCpCl2": {"spin": "singlet", "reacting_bonds": ["Al–C 2.19 Å, order 0.47; summed over that group's 5 donor atoms, 2.18"], "charges_e": ["Al +0.46"], "dipole_D": 4.17, "symmetry_number": 1}}, "reaction_enthalpy_at_298_K_kJ_mol": {"ωB97M-V": 22.1, "PW6B95-D3(BJ)": 17.2, "PBE0-D3(BJ)": 16.8, "r²SCAN-D4": 26.1, "CCSD(T)": 46.7, "range": "29.9 kJ/mol, 116% of their mean size", "signs": "agree"}, "of_which_zero_point_kJ_mol": 2.4, "ωB97M-V_reaction_free_energy_at_1_bar_kJ_mol": {"100 °C": 17.3, "200 °C": 16.3, "300 °C": 15.3, "400 °C": 14.4}, "paths": [{"whole_spin": "singlet", "tries": 64, "path": "The lowest found. A lower one may exist.", "stages": [{"no_saddle_in_DFT": "The potential has one between the reactants' complex and an intermediate with both the old and the new bonds. DFT converged one from it, but its descents didn't reach those minima.", "electronic_energy_of_the_potentials_saddle_over_the_free_reactants_kJ_mol": {"ωB97M-V": -78.4, "PW6B95-D3(BJ)": -83.5, "PBE0-D3(BJ)": -87.7, "r²SCAN-D4": -78.4, "range": "9.3 kJ/mol, 11% of their mean size", "signs": "agree"}}, {"no_barrier": "On the potential the free products can fall together into an intermediate with both the old and the new bonds with no barrier. ωB97X-D3(BJ) single points at 21 places on that approach, from +2 to -131 kJ/mol over those molecules in their lowest spins, show none over 4 kJ/mol, though one between two of them wouldn't show, and that functional and basis tend to bind more than ωB97M-V does."}], "lowest_complexes_found": [{"what": "the products' complex", "enthalpy_over_the_free_reactants_at_298_K_kJ_mol": {"ωB97M-V": -94.8, "PW6B95-D3(BJ)": -105.6, "PBE0-D3(BJ)": -98.8, "r²SCAN-D4": -89.3, "range": "16.3 kJ/mol, 17% of their mean size", "signs": "agree"}, "entropy_at_298_K_J_mol_K": -146.5, "parting": ["In–C 5.37 Å, order 0.00", "Al–Cl 2.25 Å, order 0.81"], "forming": ["In–Cl 2.88 Å, order 0.28", "Al–C 2.23 Å, order 0.45; summed over that group's 5 donor atoms, 2.18"], "other_bonds_between_the_two": ["In–Cl 2.88 Å, order 0.28", "In–Cl 2.88 Å, order 0.28"], "charge_on_the_first_reactants_atoms_e": 0.3}, {"what": "an intermediate with both the old and the new bonds", "enthalpy_over_the_free_reactants_at_298_K_kJ_mol": {"ωB97M-V": -85.7, "PW6B95-D3(BJ)": -90.0, "PBE0-D3(BJ)": -95.0, "r²SCAN-D4": -88.0, "range": "9.3 kJ/mol, 10% of their mean size", "signs": "agree"}, "entropy_at_298_K_J_mol_K": -152.8, "parting": ["In–C 3.01 Å, order 0.16; summed over that group's 5 donor atoms, 0.30", "Al–Cl 2.19 Å, order 0.87"], "forming": ["In–Cl 2.74 Å, order 0.34", "Al–C 2.01 Å, order 0.77; summed over that group's 5 donor atoms, 1.07"], "other_bonds_between_the_two": ["In–Cl 2.90 Å, order 0.27"], "charge_on_the_first_reactants_atoms_e": 0.22}]}], "rates": {"no_saddle": "The methods enter only by the reaction's free energy, so their agreement says nothing of the rate's error.", "°C": [100, 200, 300, 400], "log10_rate_constant_cm3_per_molecule_and_s": {"ωB97M-V": [-12.0, -11.4, -10.9, -10.6], "PW6B95-D3(BJ)": [-11.4, -10.8, -10.5, -10.3], "PBE0-D3(BJ)": [-11.3, -10.8, -10.5, -10.3], "r²SCAN-D4": [-12.6, -11.8, -11.3, -10.9], "CCSD(T)": [-15.5, -14.1, -13.1, -12.5], "range": [4.2, 3.3, 2.6, 2.2]}, "ωB97M-V_log10_chance_per_collision": [-2.4, -1.8, -1.4, -1.2], "ωB97M-V_limited_at_300_°C_by": "the products' parting, so this is only a ceiling, and the need to line up can make the real rate far lower"}, "doubts": ["Some of these results are doubtful; see the notes after them."], "notes_on_the_results": {"doubts": ["A stage of the singlet path has no saddle in DFT, and its rate takes that stage to be no bottleneck."]}, "run_times": ["search over shapes, conformers and spins, with the learned potential OrbMol-v2, 4 runs (2 to 13 atoms): 10 to 40 s each on 4 vCPUs (AMD EPYC).", "ωB97X-D3(BJ) relaxations and vibrations, and single points in four functionals, in PySCF, 3 runs (2 to 11 atoms): 17 to 326 s each on 4 vCPUs (AMD EPYC).", "ωB97X-D3(BJ) relaxations and vibrations, and single points in four functionals, in PySCF (13 atoms): 547 s on 8 vCPUs (AMD EPYC).", "search for a reaction's path, with the learned potential OrbMol-v2 (15 atoms): 335 s on 16 vCPUs (Intel Xeon).", "ωB97X-D3(BJ) saddle search and vibrations, and single points in four functionals, in PySCF (15 atoms): 3,401 s on 8 vCPUs (AMD EPYC).", "ωB97X-D3(BJ) single points along a path, in PySCF (15 atoms): 401 s on 8 vCPUs (AMD EPYC).", "ωB97X-D3(BJ) relaxation of a complex, its vibrations, and single points in four functionals, in PySCF, 3 runs (15 atoms): 1,433 to 1,565 s each on 8 vCPUs (AMD EPYC, Intel Xeon).", "CCSD(T) in a triple-zeta basis, and MP2 in that and a quadruple-zeta one, in PySCF, 2 runs (11 to 13 atoms): 624 to 1,716 s each on 16 vCPUs (Intel Xeon).", "CCSD(T) in a triple-zeta basis, and MP2 in that and a quadruple-zeta one, in PySCF, 2 runs (2 to 4 atoms): 17 to 81 s each on 4 vCPUs (AMD EPYC)."]}